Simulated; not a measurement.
{"film": "amorphous In–Ga–Zn oxide (In:Ga:Zn = 1:3:6)", "defect": "two H in an oxygen vacancy", "series": "Pairs of H in oxygen vacancies in amorphous In–Ga–Zn oxide (In:Ga:Zn = 1:3:6), from site to site", "method": "Plane-wave PAW DFT in our DFT code, at the one k-point (¼, ¼, ¼) and at the film's own fixed lattice. r²SCAN found the structures, with the middle of a smooth cutoff at 330 eV in the searches and then at 540 eV. HSE06, DD-PBE0 and HISS are single points at those structures, at 510 eV. DD-PBE0 has 1/ε∞ = 0.288 of exact exchange, by the film's calculated ε∞, and HISS is a double range-separated hybrid. An even number of electrons was relaxed without spin, and then tested for a lower magnetic state in r²SCAN, but in the hybrids only at saddles with a narrow gap. \"HSE06, relaxed\" is no single point, but has each structure converged again in HSE06. At each charge DFT relaxed starting structures about the site, and for a full shell that stayed there a learned potential proposed more. The lowest form at the site was taken, which needn't be the lowest in the cell. Where hops were searched, it then settled, step by step, into any lower minimum that it reaches with its electrons kept, either over less than 0.2 eV or, if that minimum is no hop away, by a way no higher than its lowest hop. Values are for the settled form unless they say otherwise. At charge 0 only forms with both H on metals were searched, and others may lie lower. At +2, which was searched less widely, the pair is H₂, or one H on metal with a hydroxyl near it. A hop moves an O or H by over 1.5 Å to another site, or changes what an H is bonded to. It keeps any trapped electrons at every minimum and saddle on its way, and in r²SCAN has a barrier back of at least 0.15 eV. Its barrier is r²SCAN's highest saddle over the start, with no zero-point energy or correction for images. Where it has several, those within 0.1 eV of that one were tested too, and some lower ones, as where its prefactor is large. Its rate adds the waiting time over any of them that lengthens the wait by a quarter or more in some method. An untested one may still be the slowest. A rate is along that one way, and counts no time in any minimum but the start. A hop's end may fall further. A single hop may be undone, so these aren't the activation energies of diffusion. Climbing-image nudged elastic bands (NEBs) ran towards the likeliest neighbouring minima. A saddle was sought at each hump, and any that converged was relaxed down both sides, until saddles, or NEBs with no hump, joined the two ends, or a few rounds had run. The lowest hops found are given, with each sort of end in turn. Rates are from harmonic transition-state theory with quantum modes and no thermal expansion, times Skodje and Truhlar's tunnelling factor for a parabolic barrier. A prefactor is one saddle's rate divided by exp(−barrier/kT), so it includes the zero-point energy, which the barrier leaves out. Every method's rate has r²SCAN's prefactor, in which any other mode within 15 cm⁻¹ of zero counts as 15. The modes are the whole cell's, at the lower cutoff. Structures and charges are r²SCAN's. In, Ga and Zn count as bonded to O within 2.65, 2.35 and 2.5 Å, and to H within 2.45, 2.2 and 2.25. A bond to O is broken or made if it passes that by 0.15 Å on both sides. Coordinates are in Å from the O, the vacant site, the H or the middle of two H.", "film's_making": "The film is modelled by 8 cubic, periodic and stoichiometric cells of 154 atoms, with no surface and no hydrogen of their own. A learned potential cooled each from a melt, at 10 K/ps from 1,900 to 700 K, at no pressure. r²SCAN relaxed the cells to zero pressure, though a cube keeps a shear stress of about 1 GPa, and aged them: it put a vacancy (neutral, and +2) or a proton at each O, or a hydride beside each metal atom, relaxed, undid that and relaxed again, and kept any form that was over 0.04 eV lower with no O–O or metal–metal bond. A wider search can still find lower ones. A sputtered or ALD film isn't made so, and its structure may differ.", "known_errors": "At 34 sites r²SCAN's search was repeated with twice the effort and another seed. Of their 50 lowest barriers, 37 stayed within 0.05 eV. The rest moved by a median of 24%, and three several-fold, mostly as the defect began in another form. At the full cutoff and with opposite finite differences, 12 hops' r²SCAN prefactors moved by 0.08 of a decade (root mean square; 20%), but the harmonic approximation itself wasn't tested. Converged again in cells eight times as large, in r²SCAN at the lower cutoff, 61 barriers moved by 0.10 eV (root mean square; 12% of their mean), and most where the defect rearranges the film widely. Nine more had saddles whose filled level lay over r²SCAN's conduction edge or within 0.3 eV of it, and at least four of those ionised. Even with their electrons kept at the defect, the nine fell by 25% on average (17% in HSE06 at those structures), and two by over 75%. At the same structures, 31 r²SCAN barriers differed in VASP by 0.05 eV (root mean square; 6%). Against the RPA at the same structures, 36 barriers of defects with H were on average 12% lower in r²SCAN, and 7 to 8% in HSE06 and DD-PBE0, while HISS's scattered by 12%. For 24 of bare vacancies, the root mean square difference was 5% in HSE06 and DD-PBE0, 10% in r²SCAN and 14% in HISS.", "lab_check": "We found no measured barrier or rate that is known to be this defect's, so these values are unchecked. Models of films' anneals and transistors' drift that were built on like calculations have missed their tests against measurements.", "cell": {"atoms": "In7 Ga21 Zn42 O84", "side_Å": 12.38, "film's_density_g/cm³": 5.44}, "site": "cell 2, site 80 (InGaZn2), an O that was chosen at random, apart from its cell's others", "charges": [{"charge": "0", "start": {"vacant_O_site_in_the_perfect_film": {"its_metals_(and_how_many_O_each_has)": "Ga at 1.85 Å (4 O), Zn at 1.96 Å (4 O), Zn at 2.05 Å (4 O), In at 2.63 Å (5 O)", "Bader_charge_e": -1.31, "electron's_potential_energy_over_the_mean_at_O_eV": 0.03}, "hydrogen_is": "two H on metals", "hydrogen": [{"nearest_O_Å": 2.698, "its_metals": "Ga at 1.66 Å (3 O), Zn at 1.78 Å (3 O), Zn at 2.20 Å (3 O)", "other_H_Å": 2.33, "Bader_charge_e": -0.47}, {"nearest_O_Å": 2.466, "its_metals": "In at 1.72 Å (4 O)", "other_H_Å": 2.33, "Bader_charge_e": -0.36}]}, "search": "91 relaxations at neighbouring places, 41 NEBs and 50 saddles", "hops": [{"hop": "H moves among the metals", "saddles_on_the_way": 4, "H_moves_Å": [0.48, 2.69], "film's_change": {"furthest_move": "Zn by 1.21 Å", "move_over_0.5_Å": "4 Zn, 1 In and 4 O", "bonds_broken": "1 In–O and 3 Zn–O", "bonds_made": "2 In–O and 5 Zn–O"}, "saddle": {"its_unstable_mode_moves_most": "H", "hydrogen": [{"nearest_O_Å": 2.624, "its_metals": "Ga at 1.70 Å (3 O), Zn at 1.78 Å (3 O)", "other_H_Å": 3.661, "Bader_charge_e": -0.47}, {"nearest_O_Å": 2.327, "its_metals": "In at 1.78 Å (4 O), Zn at 2.22 Å (4 O)", "other_H_Å": 3.661, "Bader_charge_e": -0.35}], "atoms_within_3.5_Å_of_the_moving_H_xyz": "H 0.00 0.00 0.00; In 0.27 0.50 -1.68; Zn 0.77 1.57 1.37; O -0.77 -2.12 -0.55; O 1.05 -0.15 2.13; O 0.31 2.37 -0.36; Zn -2.44 -0.46 0.84; O -1.62 -0.03 -2.50; O 1.11 -1.39 -2.40; Zn -0.31 -1.33 2.93; Ga 0.55 -3.05 -1.52; O -3.01 1.31 1.13; Ga 2.66 -0.93 2.04", "imaginary_wavenumber_cm⁻¹": 310}, "end": {"hydrogen_is": "two H on metals", "hydrogen": [{"nearest_O_Å": 2.619, "its_metals": "Ga at 1.70 Å (3 O), Zn at 1.78 Å (3 O)", "other_H_Å": 4.497, "Bader_charge_e": -0.48}, {"nearest_O_Å": 2.359, "its_metals": "Zn at 1.65 Å (3 O), In at 2.01 Å (4 O)", "other_H_Å": 4.497, "Bader_charge_e": -0.41}]}, "end_over_the_start_eV": {"r²SCAN": 0.12, "HSE06": 0.22, "DD-PBE0": 0.24, "HISS": 0.31, "HSE06, relaxed": 0.23}, "barrier_eV": {"r²SCAN": 0.53, "HSE06": 0.59, "DD-PBE0": 0.61, "HISS": 0.68, "HSE06, relaxed": 0.6}, "barrier's_range_across_methods": {"eV": 0.15, "percent_of_their_mean": 26}, "zero-point_change_eV": -0.06, "rates": {"100 °C": {"prefactor_THz": 25.0, "log10_of_the_rate_per_second": {"r²SCAN": 6.2, "HSE06": 5.4, "DD-PBE0": 5.2, "HISS": 4.2, "HSE06, relaxed": 5.3}, "range_in_decades": 2.1, "H's_rate_over_D's": 1.6}, "250 °C": {"prefactor_THz": 18.0, "log10_of_the_rate_per_second": {"r²SCAN": 8.2, "HSE06": 7.6, "DD-PBE0": 7.4, "HISS": 6.7, "HSE06, relaxed": 7.5}, "range_in_decades": 1.5, "H's_rate_over_D's": 1.5}, "400 °C": {"prefactor_THz": 15.0, "log10_of_the_rate_per_second": {"r²SCAN": 9.2, "HSE06": 8.8, "DD-PBE0": 8.6, "HISS": 8.1, "HSE06, relaxed": 8.7}, "range_in_decades": 1.1, "H's_rate_over_D's": 1.4}}}, {"hop": "from two H on metals to one H on metal and a hydroxyl", "saddles_on_the_way": 5, "H_moves_Å": [0.12, 3.4], "film's_change": {"furthest_move": "O by 1.17 Å", "move_over_0.5_Å": "1 O and 1 Zn", "bonds_broken": "1 In–O and 2 Zn–O", "bonds_made": "2 Zn–O"}, "saddle": {"its_unstable_mode_moves_most": "H", "hydrogen": [{"nearest_O_Å": 2.654, "its_metals": "Ga at 1.68 Å (3 O), Zn at 1.79 Å (3 O), Zn at 2.19 Å (3 O)", "other_H_Å": 3.345, "Bader_charge_e": -0.48}, {"nearest_O_Å": 1.612, "its_metals": "In at 1.75 Å (3 O), Zn at 2.09 Å (4 O)", "other_H_Å": 3.345, "Bader_charge_e": -0.09}], "atoms_within_3.5_Å_of_the_moving_H_xyz": "H 0.00 0.00 0.00; O -0.74 1.20 0.78; In -0.11 -1.65 -0.58; Zn 0.58 0.27 1.99; Zn 1.63 2.31 0.09; Zn -1.65 2.24 -0.56; O 0.80 -1.59 2.28; O -1.84 -1.44 -1.81; O 1.94 1.74 1.93; Zn -2.24 1.18 2.12; H 3.00 -0.79 -1.25; O 0.07 3.22 -0.95; O 1.24 -0.32 -3.22; Zn -0.90 -0.58 -3.32", "imaginary_wavenumber_cm⁻¹": 698}, "end": {"hydrogen_is": "one H on metal and a hydroxyl", "hydrogen": [{"nearest_O_Å": 2.674, "its_metals": "Ga at 1.66 Å (3 O), Zn at 1.77 Å (3 O), Zn at 2.22 Å (3 O)", "other_H_Å": 4.913, "Bader_charge_e": -0.48}, {"nearest_O_Å": 0.967, "next_O_Å": 2.25, "between_those_O_Å": 2.74, "nearest_O's_metals": "Zn at 1.98 Å (4 O), Zn at 2.12 Å (5 O), Zn at 2.17 Å (4 O)", "other_H_Å": 4.913, "Bader_charge_e": 0.54}], "trapped_electrons": {"of_the_highest_filled_level": "In with 3 O has 31% (and gains 0.96 e), Zn with 4 O has 9% (and gains 0.13 e)", "closest_of_those_metals": "In–Zn at 2.82 Å, against 3.45 in the perfect film"}}, "end_over_the_start_eV": {"r²SCAN": -0.5, "HSE06": -0.6, "DD-PBE0": -0.62, "HISS": -0.62, "HSE06, relaxed": -0.6}, "barrier_eV": {"r²SCAN": 0.72, "HSE06": 0.72, "DD-PBE0": 0.72, "HISS": 0.71, "HSE06, relaxed": 0.72}, "barrier's_range_across_methods": {"eV": 0.01, "percent_of_their_mean": 1}, "zero-point_change_eV": -0.03, "rates": {"100 °C": {"prefactor_THz": 140.0, "log10_of_the_rate_per_second": {"r²SCAN": 4.4, "HSE06": 4.5, "DD-PBE0": 4.4, "HISS": 4.5, "HSE06, relaxed": 4.4}, "range_in_decades": 0.1, "H's_rate_over_D's": 2.0}, "250 °C": {"prefactor_THz": 100.0, "log10_of_the_rate_per_second": {"r²SCAN": 7.1, "HSE06": 7.1, "DD-PBE0": 7.1, "HISS": 7.2, "HSE06, relaxed": 7.1}, "range_in_decades": 0.1, "H's_rate_over_D's": 1.7}, "400 °C": {"prefactor_THz": 90.0, "log10_of_the_rate_per_second": {"r²SCAN": 8.6, "HSE06": 8.6, "DD-PBE0": 8.6, "HISS": 8.6, "HSE06, relaxed": 8.6}, "range_in_decades": 0.1, "H's_rate_over_D's": 1.6}}}, {"hop": "from two H on metals to H₂", "saddles_on_the_way": 4, "H_moves_Å": [2.33, 0.9], "film's_change": {"furthest_move": "In by 1.25 Å", "move_over_0.5_Å": "1 In, 4 Zn and 3 O", "bonds_broken": "1 In–O and 3 Zn–O", "bonds_made": "2 In–O and 5 Zn–O"}, "saddle": {"its_unstable_mode_moves_most": "H", "hydrogen": [{"nearest_O_Å": 2.607, "its_metals": "Ga at 1.90 Å (3 O), Zn at 2.01 Å (3 O)", "other_H_Å": 1.018, "Bader_charge_e": -0.11}, {"nearest_O_Å": 2.497, "its_metals": "In at 1.92 Å (4 O)", "other_H_Å": 1.018, "Bader_charge_e": -0.31}], "atoms_within_3.5_Å_of_the_moving_H_xyz": "H 0.00 0.00 0.00; H -0.91 0.26 0.38; Ga 1.87 -0.11 0.34; Zn 0.31 -1.58 -1.21; In -2.42 0.33 -0.80; O 1.40 -1.24 1.82; O -1.59 -1.56 -1.50; Zn 0.29 1.82 -2.02; O -1.36 1.11 -2.48; O 2.51 1.39 1.24; Ga -0.16 -1.16 2.91; O 0.54 3.14 -0.64; Zn -1.99 1.38 2.34; O -2.70 1.99 0.60; O -1.81 -0.44 2.86; O -0.25 -3.46 -0.39; O 3.39 -0.36 -0.74", "imaginary_wavenumber_cm⁻¹": 612}, "end": {"hydrogen_is": "H₂", "hydrogen": [{"nearest_O_Å": 2.404, "its_metals": "In at 2.42 Å (4 O)", "other_H_Å": 0.755, "Bader_charge_e": -0.1}, {"nearest_O_Å": 2.129, "other_H_Å": 0.755, "Bader_charge_e": 0.06}], "trapped_electrons": {"of_the_highest_filled_level": "Ga with 3 O has 16% (and gains 0.70 e), Zn with 3 O has 12% (and gains 0.31 e), Zn with 3 O has 9% (and gains 0.22 e)", "closest_of_those_metals": "Ga–Zn at 2.60 Å, against 2.97 in the perfect film"}}, "end_over_the_start_eV": {"r²SCAN": 0.36, "HSE06": 0.45, "DD-PBE0": 0.51, "HISS": 0.69, "HSE06, relaxed": 0.45}, "barrier_eV": {"r²SCAN": 0.84, "HSE06": 0.99, "DD-PBE0": 1.06, "HISS": 1.27, "HSE06, relaxed": 0.99}, "barrier's_range_across_methods": {"eV": 0.43, "percent_of_their_mean": 41}, "zero-point_change_eV": -0.12, "rates": {"100 °C": {"prefactor_THz": 250.0, "log10_of_the_rate_per_second": {"r²SCAN": 3.1, "HSE06": 1.0, "DD-PBE0": 0.0, "HISS": -2.7, "HSE06, relaxed": 1.0}, "range_in_decades": 5.8, "H's_rate_over_D's": 2.2}, "250 °C": {"prefactor_THz": 110.0, "log10_of_the_rate_per_second": {"r²SCAN": 6.0, "HSE06": 4.5, "DD-PBE0": 3.8, "HISS": 1.9, "HSE06, relaxed": 4.5}, "range_in_decades": 4.1, "H's_rate_over_D's": 1.8}, "400 °C": {"prefactor_THz": 78.0, "log10_of_the_rate_per_second": {"r²SCAN": 7.6, "HSE06": 6.5, "DD-PBE0": 5.9, "HISS": 4.4, "HSE06, relaxed": 6.4}, "range_in_decades": 3.2, "H's_rate_over_D's": 1.6}}}]}], "note_on_the_runs": "A run of rough relaxations has up to four, with the time of all and the steps of the longest.", "run_times": ["rough r²SCAN relaxations of a search, in our DFT code, 24 runs (155 atoms): 205 to 528 s each on 8 vCPUs (AMD EPYC, Intel Xeon).", "rough r²SCAN bands, with their saddles and descents, in our DFT code, 41 runs (155 atoms): 62 to 1,692 s each on 8 vCPUs (AMD EPYC, Intel Xeon).", "r²SCAN saddle search and single point, in our DFT code, 3 runs (155 atoms): 831 to 856 s each on 8 vCPUs (Intel Xeon).", "single points in HSE06, DD-PBE0, HISS, with the search for lower states, in our DFT code, 6 runs (155 atoms): 38 to 45 s each on one H100.", "HSE06 saddle search and single point, in our DFT code, 3 runs (155 atoms): 26 to 27 s each on one H100.", "r²SCAN relaxation and single point, in our DFT code, 3 runs (155 atoms): 137 to 481 s each on 8 vCPUs (AMD EPYC, Intel Xeon).", "HSE06 relaxation and single point, in our DFT code, 3 runs (155 atoms): 21 to 28 s each on one H100.", "the whole cell's rough r²SCAN force constants, by finite differences, in our DFT code, 4 runs (155 atoms): 148 to 171 s each on one H100."]}